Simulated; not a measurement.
{"property": "energy of slip along a plane", "host": "CdTe", "host_structure": "zinc-blende", "slip": "slip by 1/2[1 1 0] on (0 0 1)", "series": ["The slip by 1/2[1 1 0] on (0 0 1) in zinc-blende crystals", "Slip in zinc-blende CdTe"], "definition": "It's the generalised stacking-fault energy: the excess over the perfect crystal, for each unit of area, as the crystal above a plane slips on that below. Its highest value is the unstable fault energy, and isn't a dislocation's Peierls barrier. On the straight path the atoms and the cell relax only along the normal. Its second half mirrors its first. On the free path they also relax sideways, at right angles to the vector. No atom relaxes along the vector, and the plane keeps its smallest cell, so a lower route may exist. Where the plane has unlike gaps between its layers of atoms, the curve is for one of them, which the structure shows.", "method": "r²SCAN, with plane waves and PAW, in a leaning periodic cell of 14 atoms with no vacuum, and one slip plane in its 23 Å. The learned potential PET-MAD mapped 187 shifts, up to 1.6 Å to either side of the straight path. Its lowest route gave the free path's starts. The plane waves faded out smoothly about a cutoff of 390 eV, with Gaussian smearing of 0.05 eV, and energies are taken to zero width. It was relaxed on 6×6×1 k-points, and its energy is on 10×10×1. The DFT code's search for lower electronic states ran on each final structure, and included magnetic ones. HSE06, PBEsol and LDA repeated the highest points as single points on r²SCAN's structures, at 300, 300 and 300 eV. The structures were scaled by 0.990 for PBEsol and 0.977 for LDA, which brings the pure host to that functional's own volume. HSE06 took the coarser mesh, and its energies add r²SCAN's change from that to the finer one. There is no spin–orbit coupling, and no vibration or temperature. Neighbours are listed out to 3.46 Å, or to 1.22 times the nearest one's distance if that is more.", "known_errors": "The energy of slip hasn't been checked against measurements. Cells half as long again moved six curves' tops by 0.3% on average. A search on a wider grid, with about four times the points, found no lower unbroken path for any of 20 curves drawn at random.", "geometry_r2SCAN": {"vector_in_the_printed_cells_ang": [0.0, 4.637, 0.0], "its_length_ang": 4.637, "gap_between_the_atomic_planes_ang": 1.639}, "straight_path": {"highest_energy_mJ_per_m2": {"r2SCAN": 1015, "HSE06": 1057, "PBEsol": 961, "LDA": 1022}, "agreement": "The methods agree on the sign. They span 96, or 9% of their mean size.", "its_share_of_the_vector": 0.5, "steepest_slope_r2SCAN_GPa": 7.78, "curve_r2SCAN": {"share_of_the_vector": [0.062, 0.125, 0.188, 0.25, 0.312, 0.375, 0.438, 0.5], "energy_mJ_per_m2": [17.9, 75.1, 175, 323, 518, 741, 934, 1015], "restoring_stress_GPa": [1.29, 2.68, 4.24, 5.95, 7.42, 7.62, 5.22, 0.0], "expansion_along_the_normal_ang": [-0.01, -0.03, -0.05, -0.07, -0.07, -0.03, 0.02, 0.05], "gap_on_the_mesh_eV": [1.76, 1.68, 1.56, 1.39, 1.14, 0.86, 0.55, 0.3], "shortest_distance_across_the_plane_ang": ["Te–Cd 2.84", "Te–Cd 2.86", "Te–Cd 2.90", "Te–Cd 2.96", "Te–Cd 3.06", "Te–Cd 3.20", "Te–Cd 3.38", "Te–Cd 3.58"]}, "at_the_highest_point_r2SCAN": {"on_the_coarser_mesh_mJ_per_m2": 1016, "nearest_inequivalent_atoms": [{"element": "Te", "height_ang": -4.1, "neighbours_ang": "2 Cd at 2.834, 2 Cd at 2.843", "bader_charge_e": -0.6}, {"element": "Cd", "height_ang": -2.45, "neighbours_ang": "2 Te at 2.843, 2 Te at 2.898", "bader_charge_e": 0.6}, {"element": "Te", "height_ang": -0.71, "neighbours_ang": "2 Cd at 2.898", "bader_charge_e": -0.76}, {"element": "Cd", "height_ang": 0.71, "neighbours_ang": "2 Te at 2.928", "bader_charge_e": 0.72}, {"element": "Te", "height_ang": 2.5, "neighbours_ang": "2 Cd at 2.851, 2 Cd at 2.928", "bader_charge_e": -0.55}, {"element": "Cd", "height_ang": 4.16, "neighbours_ang": "2 Te at 2.838, 2 Te at 2.851", "bader_charge_e": 0.59}], "cell_ang": [[4.637, 0.0, 0.0], [0.0, 4.637, 0.0], [-2.318, 0.0, 23.004]], "atoms_ang": ["Cd 2.318 2.318 0.799", "Te 2.318 0.000 2.431", "Cd 0.000 0.000 4.079", "Te 0.000 2.318 5.708", "Cd 2.318 2.318 7.354", "Te 2.318 0.000 9.092", "Cd 0.000 2.318 10.518", "Te 0.000 0.000 12.306", "Cd 2.318 0.000 13.965", "Te 2.318 2.318 15.601", "Cd 0.000 2.318 17.245", "Te 0.000 0.000 18.879", "Cd 2.318 0.000 20.524", "Te 2.318 2.318 22.157"]}}, "free_path": {"highest_energy_mJ_per_m2": {"r2SCAN": 927, "HSE06": 964, "PBEsol": 886, "LDA": 951}, "agreement": "The methods agree on the sign. They span 78, or 8% of their mean size.", "its_share_of_the_vector": 0.5, "curve_r2SCAN": {"share_of_the_vector": [0.062, 0.125, 0.188, 0.25, 0.312, 0.375, 0.438, 0.5, 0.562, 0.625, 0.688, 0.75, 0.812, 0.875, 0.938], "energy_mJ_per_m2": [17.9, 75.1, 175, 323, 518, 741, 880, 927, 880, 741, 518, 323, 175, 75.1, 17.9], "restoring_stress_GPa": [1.29, 2.68, 4.24, 5.95, 7.42, 7.61, 3.2, 0.0, -3.2, -7.61, -7.42, -5.95, -4.24, -2.68, -1.29], "expansion_along_the_normal_ang": [-0.01, -0.03, -0.05, -0.07, -0.07, -0.03, 0.12, 0.15, 0.12, -0.03, -0.07, -0.07, -0.05, -0.03, -0.01], "move_to_the_side_ang": [0.0, 0.0, 0.0, 0.0, -0.01, -0.01, -0.56, -0.65, -0.56, -0.01, -0.01, 0.0, 0.0, 0.0, 0.0], "gap_on_the_mesh_eV": [1.76, 1.68, 1.56, 1.39, 1.14, 0.86, 0.82, 0.74, 0.82, 0.86, 1.14, 1.39, 1.56, 1.68, 1.76], "shortest_distance_across_the_plane_ang": ["Te–Cd 2.84", "Te–Cd 2.86", "Te–Cd 2.90", "Te–Cd 2.96", "Te–Cd 3.05", "Te–Cd 3.17", "Te–Cd 2.99", "Te–Cd 3.15", "Te–Cd 2.99", "Te–Cd 3.17", "Te–Cd 3.05", "Te–Cd 2.96", "Te–Cd 2.90", "Te–Cd 2.86", "Te–Cd 2.84"]}, "at_the_highest_point_r2SCAN": {"on_the_coarser_mesh_mJ_per_m2": 927, "nearest_inequivalent_atoms": [{"element": "Te", "height_ang": -4.15, "neighbours_ang": "1 Cd at 2.814, 2 Cd at 2.839, 1 Cd at 2.858", "bader_charge_e": -0.6}, {"element": "Cd", "height_ang": -2.52, "neighbours_ang": "1 Te at 2.814, 1 Te at 2.858, 2 Te at 2.913, 1 Cd at 3.459", "bader_charge_e": 0.61}, {"element": "Te", "height_ang": -0.81, "neighbours_ang": "2 Cd at 2.913, 2 Cd at 3.146", "bader_charge_e": -0.71}, {"element": "Cd", "height_ang": 0.81, "neighbours_ang": "2 Te at 2.962, 2 Te at 3.146, 1 Cd at 3.459", "bader_charge_e": 0.69}, {"element": "Te", "height_ang": 2.52, "neighbours_ang": "1 Cd at 2.851, 1 Cd at 2.867, 2 Cd at 2.962", "bader_charge_e": -0.59}, {"element": "Cd", "height_ang": 4.2, "neighbours_ang": "2 Te at 2.840, 1 Te at 2.851, 1 Te at 2.867", "bader_charge_e": 0.6}], "cell_ang": [[4.637, 0.0, 0.0], [0.0, 4.637, 0.0], [-1.672, 0.0, 23.1]], "atoms_ang": ["Cd 1.881 2.318 0.738", "Te 1.889 0.000 2.378", "Cd -0.425 0.000 4.018", "Te -0.474 2.318 5.655", "Cd 1.817 2.318 7.288", "Te 2.251 0.000 8.998", "Cd 0.869 2.318 10.615", "Te 0.189 0.000 12.329", "Cd 2.498 0.000 14.002", "Te 2.533 2.318 15.642", "Cd 0.216 2.318 17.279", "Te 0.211 0.000 18.920", "Cd 2.529 0.000 20.559", "Te 2.529 2.318 22.199"]}}, "perfect_crystal_r2SCAN": {"space_group": "F-43m (216)", "unstrained_cell_to_which_the_indices_refer": {"a_ang": 6.558, "b_ang": 6.558, "c_ang": 6.558, "alpha": 90.0, "beta": 90.0, "gamma": 90.0}, "bulk_modulus_at_fixed_shape_and_sites_GPa": 40, "unstrained_gap_eV": 1.17, "atoms": [{"element": "Cd", "neighbours_ang": "4 Te at 2.839", "bader_charge_e": 0.62}, {"element": "Te", "neighbours_ang": "4 Cd at 2.839", "bader_charge_e": -0.62}]}, "run_times": ["r²SCAN relaxation of the perfect crystal, in the DFT code (2 atoms): 9 s on 8 vCPUs (AMD EPYC).", "a search of paths of slip on the learned potential PET-MAD (8 atoms): 21 s on 16 vCPUs (AMD EPYC).", "r²SCAN single points of the perfect crystal, in the DFT code (14 atoms): 110 s on 8 vCPUs (Intel Xeon).", "r²SCAN relaxations and single points along a slip, in the DFT code, 3 runs (14 atoms): 223 to 2,500 s each on 16 vCPUs (Intel Xeon, Intel Xeon Platinum 8488C).", "HSE06 single points on r²SCAN's structures, in the DFT code (14 atoms): 447 s on 16 vCPUs (Intel Xeon 6975P-C).", "PBEsol search for the perfect crystal's volume, in the DFT code (2 atoms): 4 s on 8 vCPUs (AMD EPYC).", "PBEsol single points on r²SCAN's structures, in the DFT code (14 atoms): 144 s on 16 vCPUs (Intel Xeon).", "LDA search for the perfect crystal's volume, in the DFT code (2 atoms): 3 s on 8 vCPUs (AMD EPYC).", "LDA single points on r²SCAN's structures, in the DFT code (14 atoms): 56 s on 16 vCPUs (AMD EPYC)."]}